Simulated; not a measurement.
{"title": "Diffusion of Ti through WSi₂, as an interstitial", "series": ["Guests in WSi₂, between the sites", "Ti in silicides, between the sites"], "method": "Plane-wave PAW DFT in our DFT code, in a neutral periodic cell of the ideal crystal, of fixed size, at 0 K, with no zero-point energy or spin–orbit coupling. The learned potential PET-OMat-S 1.0 proposed starting structures, and gives none of the values. r²SCAN relaxed them with quicker settings: a 2×2×2 k-mesh, a smearing of 0.2 eV, coarser grids, larger cores for a host's late metals, and plane waves that fade out around 390 eV. r²SCAN's energies are single points at those structures, on a 5×5×5 mesh (interpolated from a coarser one) with that cutoff at 390 eV and a search for lower electronic and magnetic states, and are extrapolated from a smearing of 0.1 eV to none. PBEsol, RPBE and optB86b-vdW gave single points on the coarse mesh, with spin only where r²SCAN has moments and with those structures stretched to each one's own lattice, and take r²SCAN's correction for the mesh.", "search": "The potential found 7 forms and tried 54 paths between them. r²SCAN then made 17 relaxations, screened the saddles that could matter by single points, and made 12 climbing-image elastic bands, from bent starts. No saddle's vibrations were calculated. The search lets the guest push out a host atom that stays near, but adds no other defect to the ideal crystal. This is diffusion through the perfect lattice, while in a real film grain boundaries are often much faster.", "definitions": "The migration barrier is the highest saddle of the lowest path found on which the guest can travel without end, over the defect's lowest form. The highest saddle over the guest's own element is the solution energy plus the barrier. The guest comes from hexagonal close-packed Ti. A relaxation volume is by how much the defect would swell the crystal at a fixed shape (which the bulk modulus also assumes), and directions are on the conventional cell's three axes.", "known_errors": "Interstitials' barriers in compounds haven't been checked against measurements. In tests, a final mesh 1.6 times as dense moved 9 barriers by 0.01 eV on average (0.4% of their size, and 0.03 eV at most), and 21 vacancies' formation energies by 0.03 eV on average (1.4% of their size, and 0.13 eV at most). Cells of twice the size moved 14 barriers by 0.09 eV on average (3.0% of their size, and 0.39 eV at most), and 12 vacancies' formation energies by 0.07 eV on average (2.3% of their size, and 0.29 eV at most). VASP in our DFT code's place moved 7 barriers by 0.01 eV on average (0.3% of their size, and 0.02 eV at most), and 4 vacancies' formation energies by 0.01 eV on average (0.3% of their size, and 0.02 eV at most). The search can miss a lower path or form. Of 53 routes that a test searched again, twice as hard and with other potentials, 4 ended with a saddle or a resting form over 0.1 eV lower, and 2 with one that much higher, by up to 23% of the barrier. ", "host": {"name": "WSi₂", "structure": "tetragonal MoSi₂ type", "space_group": "I4/mmm (139)", "r²SCAN lattice constants, Å": [3.212, 3.212, 7.804], "r²SCAN bulk modulus, GPa": 234, "supercell": "192 sites, at least 15.03 Å from their images", "formation energy, eV per atom": {"r²SCAN": -0.31, "PBEsol": -0.45, "RPBE": -0.3, "optB86b-vdW": -0.31}, "r²SCAN mean Bader charges, e": {"W": 0.09, "Si": -0.04}, "r²SCAN chemical potentials, in eV from the pure elements'": {"W-rich": {"W": 0.0, "Si": -0.47}, "Si-rich": {"W": -0.94, "Si": 0.0}}}, "values": {"migration barrier, eV": {"r²SCAN": 1.15, "PBEsol": 0.99, "RPBE": 1.05, "optB86b-vdW": 1.02}, "solution energy, eV": {"r²SCAN": 6.62, "PBEsol": 6.58, "RPBE": 6.31, "optB86b-vdW": 6.19}, "highest saddle over the guest's own element, eV": {"r²SCAN": 7.78, "PBEsol": 7.57, "RPBE": 7.36, "optB86b-vdW": 7.21}, "directions": "That barrier is for travel within the (0 0 1) plane or any equivalent.", "migration barrier in all three dimensions (an upper bound), eV": {"r²SCAN": 3.38, "PBEsol": 2.94, "RPBE": 2.97, "optB86b-vdW": 2.91}, "agreement": "r²SCAN, PBEsol, RPBE and optB86b-vdW put the migration barrier from 0.99 to 1.15 eV, a spread of 14% of r²SCAN's value."}, "rates": {"about": "Each is log₁₀ of a rate in s⁻¹, as ν exp(−E/kT) with that functional's energy. ν is 7.6 THz, the frequency in a sine-shaped well of the limiting hop's r²SCAN height, length and mass. That leaves out the entropy and the number of equivalent hops, which can add two or more decades, and an error of 0.1 eV is 0.75 decades at 400 °C.", "one interstitial's passages over the highest saddle": {"100 °C": {"r²SCAN": -2.7, "PBEsol": -0.4, "RPBE": -1.3, "optB86b-vdW": -0.9}, "400 °C": {"r²SCAN": 4.2, "PBEsol": 5.5, "RPBE": 5.0, "optB86b-vdW": 5.3}, "800 °C": {"r²SCAN": 7.5, "PBEsol": 8.3, "RPBE": 8.0, "optB86b-vdW": 8.1}}}, "the lowest form, in r²SCAN": {"form": "The guest lies off the sites, 0.72 Å from the nearest. Empty or shared site: Si (0.7 Å from the guest). An atom of Si (2.3 Å from the guest) lies off the sites, 2.18 Å from an atom of Si.", "guest's nearest atoms' distances, Å": {"Si": [2.32, 2.42, 2.42, 2.55, 2.67], "W": [2.46, 2.46, 2.73]}, "guest's moment, μB": 0.0, "relaxation volume, Å³": 24.7, "atoms around the guest (x y z from it, Å)": "Si 0.00 -2.25 0.59; Si -1.77 0.93 1.37; Si 1.77 0.92 1.37; W -1.72 1.00 -1.44; W 1.73 1.00 -1.44; Si 0.00 2.55 -0.09; Si 0.00 -0.69 -2.58; W 0.00 -0.76 2.63; W -1.63 -2.33 -1.31; W 1.64 -2.34 -1.31; Si -3.23 -0.67 -0.08; Si 3.24 -0.67 -0.08; Si -2.04 -2.31 1.34; Si 2.04 -2.31 1.34"}, "the highest saddle, in r²SCAN": {"on a hop in which": "an atom of Si moves 1.35 Å and the guest moves 1.02 Å", "guest's nearest atoms' distances, Å": {"Si": [2.08, 2.1, 2.59, 2.6, 2.66, 2.71], "W": [2.45, 2.51]}, "guest's moment, μB": 0.0, "relaxation volume, Å³": 26.0, "atoms around the guest (x y z from it, Å)": "Si 1.32 -1.35 0.87; Si -1.75 1.08 -0.45; W 0.96 -1.01 -2.01; W -0.94 0.87 2.16; Si 0.75 2.36 0.77; Si 2.43 0.70 -0.61; Si -0.74 -2.48 -0.61; Si -2.41 -0.92 0.82; W 0.76 2.33 -1.87; W -2.41 -0.85 -1.87; W 2.40 0.68 2.04; Si -0.78 0.72 -3.08; W -0.73 -2.45 2.04"}, "path": {"about": "Energies here are r²SCAN's with the quicker settings, over form A, which is the lowest with the final ones. These hops can be repeated without end, and each round advances the guest by 1.61 Å along [1 0 0] on average.", "forms": {"A": {"energy, eV": 0.0, "form": "The guest lies off the sites, 0.72 Å from the nearest. Empty or shared site: Si (0.7 Å from the guest). An atom of Si (2.3 Å from the guest) lies off the sites, 2.18 Å from an atom of Si."}, "B": {"energy, eV": 1.1, "form": "The guest lies off the sites, 1.31 Å from the nearest. Empty or shared sites: Si (1.3 Å from the guest), Si (1.3 Å from the guest). An atom of Si lies off the sites, 2.06 Å from the guest. An atom of Si lies off the sites, 2.06 Å from the guest."}}, "hops": [{"from": "A", "to": "B", "in which": "an atom of Si moves 1.35 Å and the guest moves 1.02 Å", "top, eV": 1.22}, {"from": "B", "to": "A", "in which": "an atom of Si moves 1.35 Å and the guest moves 1.02 Å", "top, eV": 1.22}]}, "run_times": ["r²SCAN relaxation of the perfect supercell, in our DFT code (192 atoms): 130 s on 16 vCPUs (AMD EPYC).", "r²SCAN single points at the full cutoff, on the fine mesh with a search for lower electronic states, and on the coarse mesh, in our DFT code, 4 runs (192 to 193 atoms): 950 to 1,133 s each on 32 vCPUs (AMD EPYC, Intel Xeon).", "single points in PBEsol, RPBE, optB86b-vdW, in our DFT code, 2 runs (192 to 193 atoms): 189 to 941 s each on 8 vCPUs (AMD EPYC).", "relaxations of a reference crystal or molecule in each functional, in our DFT code, 8 runs (1 to 8 atoms): 4 to 53 s each on 8 vCPUs (AMD EPYC).", "a search for forms and paths with the learned potential PET-OMat-S 1.0, which only proposes structures, 2 runs (193 atoms): 968 to 1,598 s each on 8 vCPUs (AMD EPYC).", "a stretch of the search for the lowest path, which is many r²SCAN relaxations and elastic bands, in our DFT code, 7 runs (193 atoms): 1,282 to 6,633 s each on 16 vCPUs (AMD EPYC, Intel Xeon)."]}